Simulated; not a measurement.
{"formula": "CaRh2Al8", "space_group": "Pbam", "property": "orbital make-up of the electronic states", "method": {"name": "r²SCAN, with Löwdin's projections of the states", "program": "our DFT code", "known_error": "In our tests on 61 crystals, our DFT code and VASP agreed within 0.05 eV on a centre and 1 point on a share nine times in ten, but another choice of orbitals often changes a share by 10 to 60% of itself, and typically moves a centre by 0.1 eV, or by 0.3 for an early metal's d and 0.7 for a metal's p."}, "notes": ["Our DFT code projects the states on free atoms' orbitals, made orthogonal by Löwdin's method, and our own script averages over energy, so counts and shares are approximate.", "A shell's centre is the mean energy of the middle 80% of its filled states, over all its element's atoms, and its marks are the means around their 10% and 90% points. Its count includes its share of the bonds, so a formally empty shell has one too.", "Energies are from the Fermi level, and states are counted down to −12 eV, or −17 for Al 3p. A shell may have gaps between its marks, so its centre is a mean and needn't be a level. Weight in a distant band can pull a mark far out, and the centre too.", "Densities of states are of both spins, and are converged to about 5%, except beside narrow peaks and in dips. Those at the Fermi level are averaged over about 0.1 eV, so beside a steep edge they take in its tail.", "The rest of the states lies in shells that aren't named, such as most elements' outer s, or in no orbital, as between the atoms. Most metals' empty p shells aren't projected on, so their neighbours' counts and shares take in part of that weight.", "The empty d shell of Ca is projected on for the shares, and not for the counts.", "The d shell of Ca is wide enough to take in part of the neighbours' states, so its weight at the Fermi level can be too high."], "values": {"filled_shells": {"Rh 4d": {"electrons_per_atom": 8.5, "centre_eV": -3.72, "lower_mark_eV": -5.5, "upper_mark_eV": -1.8}, "Al 3p": {"electrons_per_atom": 2.2, "centre_eV": -3.71, "lower_mark_eV": -7.8, "upper_mark_eV": -0.9}}, "states_at_the_fermi_level_per_eV_per_atom": 0.14, "mean_states_per_eV_per_atom_in_ranges_from_the_fermi_level": {"−1.5 to 0 eV": 0.35, "−0.3 to 0 eV": 0.2, "0 to 0.3 eV": 0.18, "0 to 1.5 eV": 0.28}, "shares_at_the_fermi_level_percent": {"Al 3p": 61, "Rh 4d": 15, "Ca 3d": 9, "the rest": 16}, "states_at_the_fermi_level_per_eV_per_atom_of_its_element": {"Ca 3d": 0.14, "Rh 4d": 0.12, "Al 3p": 0.12}}, "structure": {"cell": {"a": 12.589, "b": 14.712, "c": 4.077}, "sites": [["Ca", "4g", 0.1577, 0.1812, 0], ["Rh", "4g", 0.0345, 0.5959, 0], ["Rh", "4g", 0.153, 0.9037, 0], ["Al", "2a", 0, 0, 0], ["Al", "2d", 0, 0.5, 0.5], ["Al", "4g", 0.0983, 0.7476, 0], ["Al", "4g", 0.1599, 0.4569, 0], ["Al", "4h", 0.0246, 0.8675, 0.5], ["Al", "4h", 0.0473, 0.3164, 0.5], ["Al", "4h", 0.1632, 0.6226, 0.5], ["Al", "4h", 0.1682, 0.0108, 0.5], ["Al", "4h", 0.2382, 0.8237, 0.5]], "relaxed_in": "r²SCAN", "starting_structure": "a guess, made by putting other elements into a known structure and scaling its cell"}, "ground_state": {"method": "r²SCAN", "program": "our DFT code", "energy_above_hull_meV_per_atom": 4, "magnetic_order": "none"}, "notes_on_the_results": {"notes": ["Within 1.5 eV of the Fermi level the density of states, per eV and atom and averaged over about 0.1 eV, is highest (0.55) at −1.20 eV. Within 1.5 eV of the Fermi level it is lowest (0.14) at +0.05 eV."]}, "run_times": {"this_property": ["Our DFT code, r²SCAN single point with density of states, 2 runs (44 atoms, 81 k-points, 480-point k-mesh for the density of states): 6.9 to 7.8 min each on 16 vCPUs (Intel Xeon).", "Of these, the runs added for the analysis of the shells (methods run: r²SCAN) used 2.1 vCPU-hours.", "Of these, the runs added for the analysis of the Fermi level (methods run: r²SCAN) used 1.8 vCPU-hours.", "A calculation may also rest on runs that weren't added for it."]}}